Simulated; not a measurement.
{"property": "nucleation of a metal on a surface: a small cluster, flat against heaped", "metal": "Sn", "atoms": 3, "substrate": "monolayer MoSe₂", "series": ["Sn clusters on monolayer MoSe₂, by the number of atoms", "Clusters of 3 atoms on monolayer MoSe₂, by the metal", "Clusters of 3 Sn atoms, by the substrate"], "slab": "It's one free-standing layer. Its cell has 48 atoms.", "method": "Plane-wave PAW DFT in our DFT code, with a dipole correction, a 2×2 k-mesh and 0.03 eV of Gaussian smearing, from which the energies are extrapolated to none. r²SCAN+rVV10 (cutoff 450 eV) chose the structures. PBEsol (420 eV) and rev-vdW-DF2 (420 eV) relaxed those again wherever they give a value, with no wider search. Each of these has its own lattice constant. In our DFT code each final energy had a search for lower electronic states with collinear spins, which doesn't try every magnetic order. There is no spin–orbit, zero-point or thermal term, and no vibrations were calculated. The free atom is in each method's lowest state, which needn't be the real atom's.", "search": "The learned potentials PET-MAD-S v1.6.0 and PET-OMat-S v1.0.0 (with D3) and a third one relaxed 370 random, grown and altered starts, and any that split or came within 4.3 Å of its periodic image was dropped. r²SCAN+rVV10 at 450 eV on a 1×1 k-mesh shifted off Γ began to relax 10 of their low structures, and went on with 4, of which 3 had the full settings. A potential also chose some of the relaxations' steps, but every structure here ends on DFT's own forces (at most 0.06 eV/Å, or 0.08 in the other relaxed methods).", "definitions": "A cluster is heaped if an atom sits on top of others, or stands over 1.2 Å above one and clearly further from the slab, so an upright one counts. Any other is called flat, and can be tilted, puckered or even three-dimensional. Either may be a saddle. One under which a bond of the slab has parted counts apart, as reacted. Reactions, alloying and defects weren't searched for. But for their difference, the energies are of the lower of flat and heaped, and a positive binding is a gain.", "known_errors": "This method missed our own marks against measurements. In r²SCAN+rVV10, dimers' binding on metals had a median error of 47% (0.09 eV; always guessing the measured median gives 34%), too strong in 6 of 14, with the right sign in 10 of 11 changes over 0.1 eV. Lone atoms' binding, nearly all on metals, had a median error of 26% (0.53 eV; always guessing the measured median gives 15%), too strong in 21 of 26, with the right sign in 48 of 62 changes over 0.1 eV. Whether the flat cluster of six is the lower gave the observed wetting in 50 of 59 pairs, and wrongly said 'wets' in 9 and 'does not wet' in 0, while guessing that metals alone are wetted gets 50. No nitride, silica or passivated face was among these. A search of twice the effort from another seed, on 25 random pairs of this sort, ended over 0.1 eV lower for 8 of 129 structures and as much higher for 1 (by at most 1.2 eV, or 11% of that one's binding against free atoms). It found 6 forms that the first hadn't, and missed 3. With a denser mesh (and a metal one layer thicker) or a wider sheet, the binding per atom of 12 clusters of four against free atoms moved by at most 0.09 eV (2%). Heaped less flat moved by at most 0.11 eV (10% of its mean size), but for one case whose new search missed the lowest heap, by 2.0 eV.", "doubts": ["Some of these results are doubtful; see the notes after them."], "energies_eV": {"heaped less flat, for the whole cluster (positive if flat is lower)": {"r²SCAN+rVV10": 0.31, "PBEsol": 0.14, "rev-vdW-DF2": 0.17}, "binding per atom, against lone adatoms": {"r²SCAN+rVV10": 1.15, "PBEsol": 1.3, "rev-vdW-DF2": 1.17}, "binding of the last atom, against a lone adatom": {"r²SCAN+rVV10": 1.86, "PBEsol": 2.01, "rev-vdW-DF2": 1.77}, "binding per atom, against free atoms": {"r²SCAN+rVV10": 2.26, "PBEsol": 2.43, "rev-vdW-DF2": 2.28}}, "agreement_on_the_sign": {"heaped less flat, for the whole cluster (positive if flat is lower)": "all 3 methods agree", "binding per atom, against lone adatoms": "all 3 methods agree"}, "structures_in_r²SCAN+rVV10": {"surface_cell_ang": [[13.22, 0.0], [6.61, 11.44]], "flat": {"shape": "planar", "raised_atoms": 0, "distances_between_neighbours_ang": [3.0, 3.01, 3.02], "each_atom's_nearest_in_the_slab_ang": ["Se 2.71", "Se 2.71", "Se 2.71"], "heights_over_the_clean_slab's_highest_atom_but_H_ang": [2.65, 2.65, 2.65], "largest_move_of_a_slab_atom_but_H_ang": 0.07, "bader_charge_e": 0.4, "atoms'_Hirshfeld_moments_muB": [0.0, 0.0, 0.0], "moment_of_the_cell_muB": 0.0, "highest_filled_and_lowest_empty_level_on_the_mesh_from_the_vacuum_eV": [-4.71, -4.03], "binding_within_the_cluster_lifted_off_and_frozen_eV": 5.43, "binding_of_that_frozen_cluster_to_the_slab_eV": 1.36, "distance_to_its_periodic_image_ang": 10.2, "atoms_from_its_middle_ang": ["Sn 1.50 0.87 0.00", "Sn -1.51 0.88 0.00", "Sn 0.01 -1.74 0.00"], "nearest_slab_atoms_ang": ["Se 1.62 0.94 -2.70", "Se -1.63 0.94 -2.70", "Se 0.00 -1.88 -2.70"]}, "heaped": {"shape": "planar", "raised_atoms": 1, "distances_between_neighbours_ang": [2.72, 2.73, 3.2], "each_atom's_nearest_in_the_slab_ang": ["Se 3.20, Se 3.31, Se 3.32", "Se 4.83", "Se 2.95"], "heights_over_the_clean_slab's_highest_atom_but_H_ang": [2.68, 4.88, 2.67], "largest_move_of_a_slab_atom_but_H_ang": 0.06, "bader_charge_e": 0.32, "atoms'_Hirshfeld_moments_muB": [0.0, 0.0, 0.0], "moment_of_the_cell_muB": 0.0, "highest_filled_and_lowest_empty_level_on_the_mesh_from_the_vacuum_eV": [-4.87, -4.03], "binding_within_the_cluster_lifted_off_and_frozen_eV": 5.51, "binding_of_that_frozen_cluster_to_the_slab_eV": 0.97, "distance_to_its_periodic_image_ang": 10.6, "atoms_from_its_middle_ang": ["Sn -1.39 0.80 -0.73", "Sn 0.00 0.01 1.47", "Sn 1.39 -0.80 -0.74"], "nearest_slab_atoms_ang": ["Se 0.20 -0.12 -3.35", "Se -1.43 2.75 -3.40", "Se -3.11 -0.15 -3.40"]}}, "lone_adatom": {"binding_against_the_free_atom_eV": {"r²SCAN+rVV10": 1.12, "PBEsol": 1.13, "rev-vdW-DF2": 1.12}, "in_r²SCAN+rVV10": {"each_atom's_nearest_in_the_slab_ang": ["Se 2.65"], "heights_over_the_clean_slab's_highest_atom_but_H_ang": [2.61], "largest_move_of_a_slab_atom_but_H_ang": 0.04, "bader_charge_e": 0.25, "atoms'_Hirshfeld_moments_muB": [1.4], "moment_of_the_cell_muB": 2.0, "highest_filled_and_lowest_empty_level_on_the_mesh_from_the_vacuum_eV": [-4.61, -3.78]}}, "free_atom's_unpaired_electrons": {"r²SCAN+rVV10": 2.0, "PBEsol": 2.0, "rev-vdW-DF2": 2.0, "HSE06+D3(BJ)": 2.0, "r²SCAN+rVV10 in VASP": 2.0}, "clean_slab_in_r²SCAN+rVV10": {"band_edges_from_the_vacuum_on_a_3x3_mesh_through_Gamma_eV": [-5.58, -4.01]}, "other_runs": "Those of the lone adatom, the clean slab and the other references are in this pair's record of two atoms, and each smaller cluster's in its own.", "notes_on_the_results": {"doubts": ["The program questioned the state or energy of the free atom in PBEsol (fractionally_occupied_shell) and the free atom in rev-vdW-DF2 (fractionally_occupied_shell)."]}, "run_times": ["relaxations with a learned potential, and not DFT, 4 runs (51 atoms): 1 to 9 s each on one shared H100.", "search for a cluster's structures on the learned potential PET-MAD-S v1.6.0 (51 atoms): 145 s on 8 vCPUs (Intel Xeon).", "search for a cluster's structures on the learned potential PET-OMat-S v1.0.0 (51 atoms): 150 s on 8 vCPUs (Intel Xeon).", "r²SCAN+rVV10 points of a first look at a cluster, in our DFT code, 4 runs (51 atoms): 11 to 14 s each on one H100.", "r²SCAN+rVV10 points of a first look at a cluster (first steps chosen on PET-MAD-S v1.6.0, corrected to them), in our DFT code, 3 runs (51 atoms): 18 to 25 s each on one H100.", "r²SCAN+rVV10 points of a first look at a cluster (first steps chosen on PET-OMat-S v1.0.0, corrected to them), in our DFT code, 3 runs (51 atoms): 17 to 20 s each on one H100.", "r²SCAN+rVV10 points that relax a cluster (first steps chosen on PET-MAD-S v1.6.0, corrected to them), in our DFT code, 2 runs (51 atoms): 14 to 21 s each on one H100.", "r²SCAN+rVV10 points that relax a cluster, in our DFT code (51 atoms): 10 s on one H100.", "r²SCAN+rVV10 points that relax a cluster (first steps chosen on PET-OMat-S v1.0.0, corrected to them), in our DFT code (51 atoms): 15 s on one H100.", "r²SCAN+rVV10 points that relax a cluster, with the search for lower states (first steps chosen on PET-MAD-S v1.6.0, corrected to them), in our DFT code, 2 runs (51 atoms): 28 to 44 s each on one H100.", "r²SCAN+rVV10 points that relax a cluster, with the search for lower states, in our DFT code (51 atoms): 24 s on one H100.", "PBEsol points that relax a cluster, with the search for lower states (first steps chosen on PET-MAD-S v1.6.0, corrected to them), in our DFT code, 2 runs (51 atoms): 21 to 41 s each on one H100.", "rev-vdW-DF2 points that relax a cluster, with the search for lower states (first steps chosen on PET-MAD-S v1.6.0, corrected to them), in our DFT code, 2 runs (51 atoms): 30 to 37 s each on one H100.", "r²SCAN+rVV10 single points of a cluster lifted off its slab, with the search for lower states, in our DFT code, 2 runs (3 atoms): 9 to 17 s each on one H100."]}